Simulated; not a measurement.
{"material": "P-4m2 CdZnTe₂(112) [zincblende (110)] on Fm-3m RbI(110)", "family": "junctions of semiconductors and insulators", "design": {"substrate": "RbI", "film": "CdZnTe2", "fit": 1}, "method": "One abrupt interface between two stoichiometric slabs in vacuum, at 0 K, with the film strained to the substrate. Indices are on the axes of each space group's standard setting. Each crystal was relaxed beforehand in r²SCAN+rVV10 in VASP. The learned potential PET-MAD ranked its faces and endings, and with D3 chose the arrangement, and but for magnetic metals and some other magnets set the film's thinning and inner displacements and each slab's far face, which DFT holds as they are. r²SCAN+rVV10 in our DFT code (PAW, 480 eV, dipole correction) relaxed up to 6 Å on each side of the interface, and the same atoms of each slab alone, for up to three pairs of endings. The values are those of the pair with the highest work of separation less the cost of its two cuts, which is the potential's less what the bare slabs gain in DFT. Band edges are those of the unstrained bulk crystals in HSE06, plus any spin–orbit shift from r²SCAN in VASP, lined up by the atoms' potentials in each slab's middle, and followed to the interface along any field there.", "check_against_measurements": {"summary": "The valence offsets were compared with published measurements on 103 pairs, whatever face was measured, and the conduction offsets on 40, many of them derived from measured gaps. They were 0.91 and 0.93 eV off (root mean square). Half of the valence offsets were within 0.38 eV, but 19 missed by over 1 eV, and the worst by 3.9 eV. Sorted afterwards, those with a face that is said to be made neutral by a partly filled plane, or with a warning of a field, did no better than predicting no change, and those with a gap of over 6 eV were about 1.2 eV off. The work and the dipole are unchecked. About a fifth of the library was added after this comparison: most of its magnets, ordered alloys and semimetals, every crystal of over 24 atoms, and those with Pr, Nd or a noble gas.", "properties": {"valence offset": {"bar": "missed, with a mean error in a change of 0.92 eV, against a bar of 0.35 and 1.76 for predicting no change", "least_change_taken_as_resolved": "0.95 eV"}, "conduction offset": {"bar": "missed, with a mean error in a change of 0.70 eV, against a bar of 0.35 and 1.42 for predicting no change", "least_change_taken_as_resolved": "0.95 eV"}}}, "known_limit": "Our DFT code often warns that a k-mesh, which is shifted off Γ, lacks the crystal's symmetry. For 107 bulk crystals with that warning, the HSE06 gaps were within 0.1 eV of VASP's. Its effect on the slabs is untested.", "warnings": ["CdZnTe₂ is a small ordered cell, which stands for a crystal whose mixed atoms are usually disordered. Its gap and band edges may differ from a random one's by a few tenths of an eV.", "Nothing tests how far the two crystals would react in time, or whether this interface could be grown. Other faces, endings or oxygen contents can give very different values."], "substrate": {"formula": "RbI", "space_group": "Fm-3m", "lattice_lengths_A": [7.315, 7.315, 7.315], "face": "(110)", "cells_in_the_ending": 1, "outer_planes_before_relaxing": "RbI, RbI at 2.6 Å", "on_the_relaxed_bare_face": "each element's outermost atom lies at a depth of 0.0 Å for I and 0.1 Å for Rb", "hse06_gap_eV": 4.61, "r2scan_rvv10_gap_without_spin_orbit_coupling_eV": 4.42, "spin_orbit_coupling_included": true, "bare_ionisation_energy_eV": 5.93, "bare_electron_affinity_eV": 1.33}, "film": {"formula": "CdZnTe2", "space_group": "P-4m2", "lattice_lengths_A": [4.431, 4.431, 6.381], "face": "(112)", "cells_in_the_ending": 1, "outer_planes_before_relaxing": "CdZnTe₂, CdZnTe₂ at 2.3 Å", "on_the_relaxed_bare_face": "each element's outermost atom lies at a depth of 0.0 Å for Te, 0.8 Å for Cd and 0.9 Å for Zn", "note": "The lattice lengths are the unstrained crystal's, and the bare levels the strained film's.", "hse06_gap_eV": 1.53, "r2scan_rvv10_gap_without_spin_orbit_coupling_eV": 1.36, "spin_orbit_coupling_included": true, "bare_ionisation_energy_eV": 5.36, "bare_electron_affinity_eV": 3.83}, "fit": "2 cells of CdZnTe₂(112) on 3 of RbI(110), with [11-1] along [1-1-2], in 113.5 Å² and 122 atoms; the film is strained by +1.1% and +0.2% in the plane and −0.5% along its normal", "values": {"valence_offset_eV": 1.26, "conduction_offset_eV": -1.82, "work_of_separation_J_per_m2": 0.2, "shortest_distance_across_A": 2.74, "interface_dipole_eV": 0.68, "alignment": "straddling (type I), with the lower conduction edge in CdZnTe₂ and the higher valence edge in CdZnTe₂"}, "standard_errors": {}, "definitions": {"valence_offset_eV": "The film's valence edge less the substrate's.", "conduction_offset_eV": "The film's conduction edge less the substrate's.", "work_of_separation_J_per_m2": "The energy to part the interface into two relaxed slabs, with the film still strained.", "shortest_distance_across_A": "The shortest distance between an atom of the substrate and one of the film.", "interface_dipole_eV": "How far joining raises the film's levels against the substrate's, from where a common vacuum level puts them."}, "search": ["the learned potential PET-MAD, with D3's dispersion, relaxed 32 placings, and has a work of separation of 0.22 J/m² for this one", "RbI ends, before relaxing and in one cell of its face, in RbI, RbI at 2.6 Å", "CdZnTe₂ ends, before relaxing and in one cell of its face, in CdZnTe₂, CdZnTe₂ at 2.3 Å", "CdZnTe₂'s indices are on its ordered cell's axes, and its (112) is the (110) face of its parent zincblende"], "other_endings": [], "bonding": "shortest distance across 2.74 Å (Zn–I, the film's atom first); contacts within 1.17 times their covalent radii and 0.7 Å of both atoms' shortest: Zn–I 0.9 per nm² at 2.74 Å, Te–Rb 3.5 per nm² at 3.67–3.81 Å, Cd–Rb 0.9 per nm² at 4.09 Å", "structure": {"cell_A": [[5.173, 7.315, 0.0], [-10.345, 7.315, 0.0], [0.0, 0.0, 51.84]], "symbols": "Rb I Rb I Rb I Rb I Rb I Rb I Rb I Rb I Rb I Rb I Rb I Rb I Rb I Rb I Rb I Rb I Rb I Rb I Rb I Rb I Rb I Te Cd Zn Te Te Cd Zn Te Te Cd Zn Te Te Cd Zn Te Te Cd Zn Te Te Cd Zn Te Te Cd Zn Te Te Cd Zn Te Te Cd Zn Te Te Cd Zn Te Te Cd Zn Te Te Cd Zn Te Te Cd Zn Te Te Cd Zn Te Te Cd Zn Te Te Cd Zn Te Te Cd Zn Te Te Cd Zn Te Te Cd Zn Te Te Cd Zn Te", "substrate_atoms": 42, "positions_from_the_learned_potential_A": [[-5.17, 7.32, 6.65], [-5.17, 10.98, 6.57], [-2.58, 10.98, 9.1], [-2.59, 7.32, 9.09], [-5.17, 7.32, 11.72], [-0.0, 10.97, 11.72], [-2.59, 10.97, 14.31], [-2.59, 7.32, 14.31], [-5.17, 7.32, 16.89], [-5.17, 10.97, 16.89], [-2.52, 10.98, 19.7], [-2.62, 7.33, 19.57], [-5.21, 7.76, 22.06], [-5.31, 11.28, 21.91], [-10.34, 7.32, 6.65], [0.0, 3.66, 6.57], [-7.76, 10.98, 9.1], [-7.76, 7.32, 9.09], [0.0, 0.0, 11.72], [-5.17, 10.97, 11.72], [2.59, 3.66, 14.31], [-7.76, 7.32, 14.31], [0.0, 0.0, 16.89], [0.0, 3.66, 16.89], [-7.71, 11.0, 19.35], [-7.73, 7.3, 19.53], [-0.13, 0.12, 21.96], [0.1, 3.65, 21.69], [0.0, 7.32, 6.65], [-5.17, 3.66, 6.57], [-2.58, 3.66, 9.1], [2.58, 7.32, 9.09], [0.0, 7.32, 11.72], [-0.0, 3.66, 11.72], [-2.59, 3.66, 14.31], [2.59, 7.32, 14.31], [0.0, 7.32, 16.89], [-0.0, 10.97, 16.89], [-2.61, 3.66, 19.49], [2.52, 7.35, 19.44], [0.02, 7.08, 22.09], [0.4, 10.55, 22.49], [-7.34, 8.98, 45.27], [-5.03, 10.28, 44.46], [-7.64, 6.55, 44.42], [-4.79, 12.96, 45.11], [-5.96, 5.33, 42.86], [-8.47, 9.96, 42.89], [4.42, 6.33, 42.85], [-3.27, 9.12, 42.67], [-4.67, 12.7, 40.68], [-7.21, 6.38, 40.57], [-4.62, 10.03, 40.57], [-7.15, 9.19, 40.48], [-3.36, 9.07, 38.44], [4.45, 6.41, 38.35], [1.87, 2.75, 38.35], [-5.83, 5.57, 38.26], [-7.21, 9.1, 36.22], [-4.58, 10.1, 36.12], [-7.16, 6.44, 36.13], [-4.52, 12.92, 36.04], [-5.9, 5.48, 33.99], [1.91, 2.82, 33.9], [4.5, 6.48, 33.9], [-3.2, 9.29, 33.81], [-4.58, 12.83, 31.77], [-7.12, 6.51, 31.68], [-4.53, 10.17, 31.68], [-7.05, 9.33, 31.59], [-3.29, 9.21, 29.51], [4.48, 6.53, 29.52], [1.97, 2.92, 29.48], [-5.72, 5.69, 29.39], [-7.09, 9.28, 27.36], [-4.38, 10.12, 27.04], [-7.09, 6.63, 27.31], [-4.38, 12.94, 27.28], [-6.12, 5.85, 25.02], [1.57, 3.16, 25.48], [4.26, 6.84, 25.81], [-3.03, 9.31, 24.71], [-2.16, 5.32, 45.27], [0.14, 6.62, 44.46], [-2.46, 2.89, 44.42], [0.39, 9.3, 45.11], [-0.79, 1.68, 42.86], [-3.3, 6.3, 42.89], [-0.75, 9.98, 42.85], [1.91, 5.47, 42.67], [0.5, 9.04, 40.68], [-2.04, 2.72, 40.57], [0.55, 6.38, 40.57], [-1.98, 5.53, 40.48], [1.81, 5.41, 38.44], [-0.72, 10.07, 38.35], [-3.31, 6.41, 38.35], [-0.66, 1.91, 38.26], [-2.04, 5.45, 36.22], [0.59, 6.45, 36.12], [-1.99, 2.79, 36.13], [0.66, 9.26, 36.04], [-0.72, 1.82, 33.99], [-3.26, 6.48, 33.9], [-0.67, 10.13, 33.9], [1.97, 5.63, 33.81], [0.59, 9.17, 31.77], [-1.95, 2.85, 31.68], [0.64, 6.51, 31.68], [-1.88, 5.67, 31.59], [1.85, 5.59, 29.5], [-0.64, 10.18, 29.44], [-3.2, 6.55, 29.49], [-0.56, 2.02, 29.38], [-1.89, 5.52, 27.4], [0.71, 6.64, 27.1], [-1.96, 2.85, 27.28], [0.67, 9.46, 27.05], [-0.89, 1.97, 25.04], [-3.59, 6.77, 25.65], [-0.7, 10.54, 25.0], [2.13, 5.78, 24.82]], "relaxed_positions_A": [[-5.17, 7.32, 6.65], [-5.17, 10.98, 6.57], [-2.58, 10.98, 9.1], [-2.59, 7.32, 9.09], [-5.17, 7.32, 11.72], [0.0, 10.97, 11.72], [-2.59, 10.97, 14.31], [-2.59, 7.32, 14.31], [-5.17, 7.32, 16.89], [-5.17, 10.97, 16.89], [-2.52, 10.99, 19.66], [-2.62, 7.33, 19.56], [-5.22, 7.74, 22.02], [-5.31, 11.26, 21.92], [-10.34, 7.32, 6.65], [0.0, 3.66, 6.57], [-7.76, 10.98, 9.1], [-7.76, 7.32, 9.09], [0.0, 0.0, 11.72], [-5.17, 10.97, 11.72], [2.59, 3.66, 14.31], [-7.76, 7.32, 14.31], [0.0, 0.0, 16.89], [0.0, 3.66, 16.89], [-7.71, 11.01, 19.34], [-7.73, 7.3, 19.5], [-0.11, 0.12, 21.92], [0.11, 3.64, 21.71], [0.0, 7.32, 6.65], [-5.17, 3.66, 6.57], [-2.58, 3.66, 9.1], [2.58, 7.32, 9.09], [0.0, 7.32, 11.72], [0.0, 3.66, 11.72], [-2.59, 3.66, 14.31], [2.59, 7.32, 14.31], [0.0, 7.32, 16.89], [0.0, 10.97, 16.89], [-2.6, 3.66, 19.47], [2.51, 7.36, 19.44], [-0.01, 7.08, 22.08], [0.44, 10.54, 22.52], [-7.33, 8.99, 45.28], [-5.03, 10.29, 44.47], [-7.63, 6.56, 44.43], [-4.78, 12.97, 45.13], [-5.96, 5.35, 42.87], [-8.47, 9.97, 42.9], [4.42, 6.34, 42.86], [-3.26, 9.14, 42.68], [-4.67, 12.71, 40.69], [-7.21, 6.39, 40.58], [-4.62, 10.05, 40.59], [-7.14, 9.21, 40.49], [-3.35, 9.08, 38.45], [4.45, 6.43, 38.36], [1.87, 2.77, 38.36], [-5.83, 5.58, 38.27], [-7.21, 9.12, 36.23], [-4.57, 10.12, 36.14], [-7.16, 6.46, 36.14], [-4.51, 12.93, 36.05], [-5.89, 5.49, 34.01], [1.91, 2.84, 33.91], [4.51, 6.49, 33.92], [-3.19, 9.31, 33.83], [-4.57, 12.84, 31.78], [-7.11, 6.53, 31.69], [-4.52, 10.18, 31.69], [-7.05, 9.34, 31.6], [-3.29, 9.22, 29.51], [4.48, 6.53, 29.52], [1.97, 2.94, 29.49], [-5.72, 5.69, 29.4], [-7.1, 9.29, 27.35], [-4.39, 10.12, 27.03], [-7.08, 6.64, 27.32], [-4.37, 12.94, 27.3], [-6.13, 5.85, 25.04], [1.55, 3.15, 25.47], [4.26, 6.82, 25.82], [-3.02, 9.32, 24.72], [-2.16, 5.33, 45.28], [0.15, 6.63, 44.47], [-2.46, 2.91, 44.43], [0.39, 9.31, 45.13], [-0.78, 1.69, 42.87], [-3.29, 6.32, 42.9], [-0.75, 10.0, 42.86], [1.91, 5.48, 42.68], [0.5, 9.05, 40.69], [-2.04, 2.74, 40.58], [0.56, 6.39, 40.59], [-1.97, 5.55, 40.49], [1.82, 5.43, 38.45], [-0.72, 10.08, 38.36], [-3.3, 6.42, 38.36], [-0.65, 1.93, 38.27], [-2.04, 5.46, 36.23], [0.6, 6.46, 36.14], [-1.98, 2.8, 36.14], [0.66, 9.27, 36.05], [-0.72, 1.84, 34.01], [-3.26, 6.49, 33.91], [-0.67, 10.15, 33.92], [1.98, 5.65, 33.83], [0.6, 9.18, 31.78], [-1.94, 2.87, 31.69], [0.65, 6.52, 31.69], [-1.88, 5.68, 31.6], [1.84, 5.6, 29.51], [-0.65, 10.18, 29.45], [-3.2, 6.56, 29.49], [-0.55, 2.02, 29.4], [-1.9, 5.52, 27.4], [0.7, 6.64, 27.09], [-1.95, 2.85, 27.29], [0.68, 9.46, 27.07], [-0.9, 1.96, 25.04], [-3.6, 6.77, 25.64], [-0.68, 10.54, 25.02], [2.13, 5.77, 24.82]], "largest_force_eV_per_A": 0.02}, "run_times": ["structure search with the learned potential PET-MAD and D3 (122 atoms): 203 s on 16 vCPUs (AMD EPYC).", "r²SCAN+rVV10 potentials and edges of a bulk crystal in our DFT code, 2 runs (2 to 4 atoms): 3 to 5 s each on 16 vCPUs (AMD EPYC).", "HSE06 band edges of a bulk crystal in our DFT code, 2 runs (2 to 4 atoms): 5 to 8 s each on 16 vCPUs (AMD EPYC).", "r²SCAN+rVV10 relaxation of a slab in our DFT code, 3 runs (42 to 122 atoms): 27 to 266 s each on 16 vCPUs (AMD EPYC, Intel Xeon).", "r²SCAN+rVV10 single point of a slab in our DFT code, 3 runs (42 to 122 atoms): 28 to 438 s each on 16 vCPUs (AMD EPYC, Intel Xeon)."]}